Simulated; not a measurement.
{"material": "Fm-3m ScS(100) on P6₃/mmc MoTe₂(0001)", "family": "metals on semiconductors and insulators", "design": {"substrate": "MoTe2", "film": "ScS", "fit": 1}, "method": "One abrupt interface between two stoichiometric slabs in vacuum, at 0 K, with the film strained to the substrate. Indices are on the axes of each space group's standard setting. Each crystal was relaxed beforehand in r²SCAN+rVV10 in VASP. The learned potential PET-MAD ranked its faces and endings, and with D3 chose the arrangement, and but for magnetic metals and some other magnets set the film's thinning and inner displacements and each slab's far face, which DFT holds as they are. r²SCAN+rVV10 in our DFT code (PAW, 480 eV, dipole correction) relaxed up to 6 Å on each side of the interface, and the same atoms of each slab alone, for up to three pairs of endings. The values are those of the pair with the highest work of separation less the cost of its two cuts, which is the potential's less what the bare slabs gain in DFT. Band edges are those of the unstrained bulk crystals in HSE06, plus any spin–orbit shift from r²SCAN in VASP, lined up by the atoms' potentials in each slab's middle, and followed to the interface along any field there.", "check_against_measurements": {"summary": "The barriers were compared with published measurements on 249 pairs, whatever face was measured and with a pair's two barriers related by its measured gap, and were 0.45 eV off for electrons and 0.53 for holes (root mean square), with the largest misses on wide gaps. Their differences between two substrates under one metal beat predicting none, though for electrons only narrowly without the gaps of over 5 eV, but those between two metals on one substrate didn't: they were 0.44 eV off against 0.38, though 70% of those measured at 0.2 eV or more had the right sign. The works were compared with those of 62 pairs, mostly from liquid drops on ceramics or glass and then raised by 28% (the median by which the solid metals' calculated surface energies exceed their liquids' measured surface tensions), and were 0.76 J/m² too high on average, most of all on nitrides, SiC and diamond, and their differences were worse than predicting none (1.04 against 0.54 J/m²). The dipole is unchecked. Where two metals' barriers were calculated to differ by 0.65 eV or more, the measured difference was typically a third of that, so a ranking of metals is the calculation's, and may not hold in real contacts. The 25 electron barriers that were calculated at 0.6 eV or less, with 1.5 eV or more for holes, were 0.5 eV too low on average. About a fifth of the library was added after this comparison: most of its magnets, ordered alloys and semimetals, every crystal of over 24 atoms, and those with Pr, Nd or a noble gas. Eleven electron barriers with those metals, seven of them Cr's, were then 0.77 eV off, or 0.43 without Cr on BN, which was 2.2 eV too low. Three more were stopped unfinished.", "properties": {"electron barrier": {"bar": "missed, with an error in a change of substrate of 0.63 eV, against a bar of 0.40 and 1.31 for predicting no change", "least_change_taken_as_resolved": "0.65 eV"}, "hole barrier": {"bar": "missed, with an error in a change of substrate of 0.80 eV, against a bar of 0.40 and 1.71 for predicting no change", "least_change_taken_as_resolved": "0.8 eV"}}, "failed": {"a barrier's change between two metals on one substrate": "an error of 0.44 eV, against a bar of 0.40 and 0.38 for predicting no change", "work of separation": "an error in a change of 1.04 J/m², against a bar of 0.45 and 0.54 for predicting no change"}}, "warnings": ["Nothing tests how far the two crystals would react in time, or whether this interface could be grown. Other faces, endings or oxygen contents can give very different values."], "caution": "Some of these results are doubtful; see the notes after them.", "substrate": {"formula": "MoTe2", "space_group": "P6_3/mmc", "lattice_lengths_A": [3.546, 3.546, 14.239], "face": "(0001)", "cells_in_the_ending": 1, "outer_planes_before_relaxing": "Te, Mo at 1.8 Å", "on_the_relaxed_bare_face": "each element's outermost atom lies at a depth of 0.0 Å for Te and 1.8 Å for Mo", "hse06_gap_eV": 1.21, "r2scan_rvv10_gap_without_spin_orbit_coupling_eV": 0.9, "spin_orbit_coupling_included": true, "bare_ionisation_energy_eV": 5.14, "bare_electron_affinity_eV": 3.93}, "film": {"formula": "ScS", "space_group": "Fm-3m", "lattice_lengths_A": [5.205, 5.205, 5.205], "face": "(100)", "cells_in_the_ending": 1, "outer_planes_before_relaxing": "ScS, ScS at 2.6 Å", "on_the_relaxed_bare_face": "each element's outermost atom lies at a depth of 0.0 Å for S and 0.4 Å for Sc", "note": "The lattice lengths are the unstrained crystal's, and the bare levels the strained film's.", "bare_work_function_eV": 2.83}, "fit": "5 cells of ScS(100) on 6 of MoTe₂(0001), with [011] along [11-20], in 65.3 Å² and 122 atoms; the film is strained by +0.1% and −3.7% in the plane and +0.7% along its normal", "values": {"electron_barrier_eV": 0.24, "hole_barrier_eV": 0.97, "work_of_separation_J_per_m2": 0.51, "shortest_distance_across_A": 3.25, "interface_dipole_eV": -1.33}, "standard_errors": {}, "definitions": {"electron_barrier_eV": "The substrate's conduction edge less the Fermi level.", "hole_barrier_eV": "The Fermi level less the substrate's valence edge.", "work_of_separation_J_per_m2": "The energy to part the interface into two relaxed slabs, with the film still strained.", "shortest_distance_across_A": "The shortest distance between an atom of the substrate and one of the film.", "interface_dipole_eV": "How far joining raises the film's levels against the substrate's, from where a common vacuum level puts them."}, "search": ["the learned potential PET-MAD, with D3's dispersion, relaxed 32 placings, and has a work of separation of 0.62 J/m² for this one", "MoTe₂ ends, before relaxing and in one cell of its face, in Te, Mo at 1.8 Å", "ScS ends, before relaxing and in one cell of its face, in ScS, ScS at 2.6 Å"], "other_endings": [], "bonding": "shortest distance across 3.25 Å (Sc–Te, the film's atom first); contacts within 1.17 times their covalent radii and 0.7 Å of both atoms' shortest: Sc–Te 4.6 per nm² at 3.25–3.45 Å", "structure": {"cell_A": [[3.546, 0.0, 0.0], [0.0, 18.425, 0.0], [0.0, 0.0, 51.84]], "symbols": "Te Mo Te Te Mo Te Te Mo Te Te Mo Te Te Mo Te Te Mo Te Te Mo Te Te Mo Te Te Mo Te Te Mo Te Te Mo Te Te Mo Te Te Mo Te Te Mo Te Te Mo Te Te Mo Te Te Mo Te Te Mo Te Te Mo Te Te Mo Te Te Mo Te Te Mo Te Te Mo Te Te Mo Te Sc S Sc S Sc S Sc S Sc S Sc S Sc S Sc S Sc S Sc S Sc S Sc S Sc S Sc S Sc S Sc S Sc S Sc S Sc S Sc S Sc S Sc S Sc S Sc S Sc S", "substrate_atoms": 72, "positions_from_the_learned_potential_A": [[1.77, 1.02, 6.62], [3.54, 2.05, 8.41], [1.77, 1.02, 10.2], [0.0, 2.05, 13.68], [1.77, 1.02, 15.48], [0.0, 2.05, 17.27], [1.77, 1.02, 20.8], [0.0, 2.05, 22.6], [1.77, 1.02, 24.39], [3.54, 2.09, 27.76], [1.76, 1.0, 29.51], [3.53, 1.92, 31.34], [3.54, 4.09, 6.62], [1.77, 5.12, 8.41], [3.54, 4.09, 10.2], [1.77, 5.12, 13.68], [3.55, 4.09, 15.48], [1.77, 5.12, 17.27], [3.55, 4.09, 20.8], [1.77, 5.12, 22.6], [3.55, 4.09, 24.39], [1.81, 5.15, 27.94], [0.05, 4.04, 29.68], [1.83, 5.0, 31.51], [1.77, 7.17, 6.62], [3.54, 8.19, 8.41], [1.77, 7.16, 10.2], [3.55, 8.19, 13.68], [1.77, 7.17, 15.48], [3.55, 8.19, 17.27], [1.77, 7.17, 20.8], [3.55, 8.19, 22.6], [1.77, 7.17, 24.39], [3.53, 8.17, 28.03], [1.75, 7.13, 29.82], [3.51, 8.18, 31.6], [3.54, 10.24, 6.62], [1.77, 11.26, 8.41], [3.54, 10.24, 10.2], [1.77, 11.26, 13.68], [3.55, 10.24, 15.48], [1.77, 11.26, 17.27], [3.55, 10.24, 20.8], [1.77, 11.26, 22.6], [3.55, 10.24, 24.39], [1.81, 11.19, 27.97], [0.05, 10.24, 29.81], [1.84, 11.36, 31.54], [1.77, 13.31, 6.62], [3.54, 14.33, 8.41], [1.77, 13.31, 10.2], [3.55, 14.33, 13.68], [1.77, 13.31, 15.48], [3.55, 14.33, 17.27], [1.77, 13.31, 20.8], [3.55, 14.33, 22.6], [1.77, 13.31, 24.39], [3.54, 14.26, 27.8], [1.76, 13.33, 29.65], [3.52, 14.42, 31.38], [3.54, 16.38, 6.62], [1.77, 17.4, 8.41], [3.54, 16.38, 10.2], [1.77, 17.4, 13.68], [3.55, 16.38, 15.48], [1.77, 17.4, 17.27], [3.55, 16.38, 20.8], [1.77, 17.4, 22.6], [3.55, 16.38, 24.39], [1.8, 17.39, 27.7], [0.03, 16.37, 29.49], [1.81, 17.38, 31.26], [2.78, 0.77, 44.88], [1.0, 17.36, 45.22], [1.0, 17.36, 42.52], [2.77, 0.78, 42.42], [2.78, 0.78, 39.87], [1.0, 17.36, 39.87], [1.0, 17.36, 37.23], [2.77, 0.78, 37.27], [2.78, 0.79, 34.75], [0.99, 17.36, 34.61], [2.78, 15.51, 44.88], [1.0, 13.67, 45.22], [1.0, 13.67, 42.52], [2.77, 15.52, 42.42], [2.78, 15.52, 39.87], [1.0, 13.68, 39.87], [1.0, 13.67, 37.24], [2.77, 15.51, 37.27], [2.78, 15.5, 34.75], [1.01, 13.65, 34.62], [2.78, 11.83, 44.88], [1.0, 9.99, 45.22], [1.0, 9.99, 42.52], [2.77, 11.83, 42.42], [2.78, 11.84, 39.87], [1.0, 9.99, 39.87], [1.0, 9.99, 37.25], [2.77, 11.83, 37.28], [2.77, 11.81, 34.76], [1.0, 9.98, 34.64], [2.78, 8.14, 44.88], [1.0, 6.3, 45.22], [1.0, 6.3, 42.52], [2.77, 8.15, 42.42], [2.78, 8.15, 39.87], [1.0, 6.31, 39.87], [1.0, 6.3, 37.25], [2.77, 8.15, 37.28], [2.78, 8.15, 34.75], [1.0, 6.32, 34.64], [2.78, 4.46, 44.88], [1.0, 2.62, 45.22], [1.0, 2.62, 42.52], [2.77, 4.46, 42.42], [2.78, 4.47, 39.87], [1.0, 2.62, 39.87], [1.0, 2.62, 37.24], [2.77, 4.46, 37.27], [2.76, 4.48, 34.75], [1.01, 2.64, 34.61]], "relaxed_positions_A": [[1.77, 1.02, 6.62], [3.54, 2.05, 8.41], [1.77, 1.02, 10.2], [0.0, 2.05, 13.68], [1.77, 1.02, 15.48], [0.0, 2.05, 17.27], [1.77, 1.02, 20.8], [0.0, 2.05, 22.6], [1.77, 1.02, 24.39], [3.55, 2.09, 27.74], [1.77, 1.0, 29.48], [3.53, 1.9, 31.32], [3.54, 4.09, 6.62], [1.77, 5.12, 8.41], [3.54, 4.09, 10.2], [1.77, 5.12, 13.68], [3.55, 4.09, 15.48], [1.77, 5.12, 17.27], [3.55, 4.09, 20.8], [1.77, 5.12, 22.6], [3.55, 4.09, 24.39], [1.82, 5.15, 27.92], [0.05, 4.03, 29.66], [1.85, 4.97, 31.5], [1.77, 7.17, 6.62], [3.54, 8.19, 8.41], [1.77, 7.16, 10.2], [3.55, 8.19, 13.68], [1.77, 7.17, 15.48], [3.55, 8.19, 17.27], [1.77, 7.17, 20.8], [3.55, 8.19, 22.6], [1.77, 7.17, 24.39], [3.54, 8.17, 28.03], [1.76, 7.13, 29.82], [3.5, 8.17, 31.61], [3.54, 10.24, 6.62], [1.77, 11.26, 8.41], [3.54, 10.24, 10.2], [1.77, 11.26, 13.68], [3.55, 10.24, 15.48], [1.77, 11.26, 17.27], [3.55, 10.24, 20.8], [1.77, 11.26, 22.6], [3.55, 10.24, 24.39], [1.82, 11.19, 27.97], [0.05, 10.23, 29.81], [1.86, 11.38, 31.54], [1.77, 13.31, 6.62], [3.54, 14.33, 8.41], [1.77, 13.31, 10.2], [3.55, 14.33, 13.68], [1.77, 13.31, 15.48], [3.55, 14.33, 17.27], [1.77, 13.31, 20.8], [3.55, 14.33, 22.6], [1.77, 13.31, 24.39], [3.54, 14.25, 27.78], [1.77, 13.34, 29.65], [3.52, 14.45, 31.38], [3.54, 16.38, 6.62], [1.77, 17.4, 8.41], [3.54, 16.38, 10.2], [1.77, 17.4, 13.68], [3.55, 16.38, 15.48], [1.77, 17.4, 17.27], [3.55, 16.38, 20.8], [1.77, 17.4, 22.6], [3.55, 16.38, 24.39], [1.79, 17.39, 27.67], [0.02, 16.37, 29.47], [1.81, 17.39, 31.24], [2.77, 0.77, 44.92], [1.0, 17.35, 45.26], [1.0, 17.35, 42.56], [2.77, 0.77, 42.46], [2.77, 0.78, 39.91], [1.0, 17.36, 39.91], [1.0, 17.36, 37.25], [2.77, 0.78, 37.32], [2.78, 0.8, 34.81], [0.99, 17.36, 34.62], [2.77, 15.51, 44.92], [1.0, 13.67, 45.26], [1.0, 13.67, 42.56], [2.77, 15.51, 42.46], [2.77, 15.52, 39.91], [1.0, 13.67, 39.91], [1.0, 13.67, 37.25], [2.77, 15.51, 37.32], [2.78, 15.5, 34.8], [1.0, 13.65, 34.63], [2.77, 11.82, 44.92], [1.0, 9.98, 45.26], [1.0, 9.98, 42.56], [2.77, 11.82, 42.46], [2.77, 11.83, 39.91], [1.0, 9.99, 39.91], [1.0, 9.98, 37.26], [2.77, 11.83, 37.32], [2.75, 11.81, 34.79], [0.99, 9.98, 34.65], [2.77, 8.14, 44.92], [1.0, 6.3, 45.26], [1.0, 6.3, 42.56], [2.77, 8.14, 42.46], [2.77, 8.15, 39.91], [1.0, 6.3, 39.91], [1.0, 6.31, 37.26], [2.77, 8.15, 37.32], [2.79, 8.15, 34.78], [0.99, 6.32, 34.64], [2.77, 4.45, 44.92], [1.0, 2.61, 45.26], [1.0, 2.61, 42.56], [2.77, 4.45, 42.46], [2.77, 4.46, 39.91], [1.0, 2.62, 39.91], [1.0, 2.63, 37.25], [2.77, 4.47, 37.32], [2.75, 4.49, 34.79], [1.0, 2.64, 34.62]], "largest_force_eV_per_A": 0.025}, "notes_on_the_results": {"known_limit": "Against measurements of liquid metals on crystals with a gap, this method's works of separation did worse than predicting no change. They are those of ideal, clean faces, and can be many times the measured ones, above all on diamond, SiC and nitrides. "}, "run_times": ["structure search with the learned potential PET-MAD and D3 (122 atoms): 101 s on 16 vCPUs (Intel Xeon).", "r²SCAN+rVV10 potentials and edges of a bulk crystal in our DFT code (6 atoms): 4 s on 16 vCPUs (AMD EPYC).", "HSE06 band edges of a bulk crystal in our DFT code (6 atoms): 31 s on 16 vCPUs (Intel Xeon).", "r²SCAN+rVV10 relaxation of a slab in our DFT code, 3 runs (50 to 122 atoms): 43 to 617 s each on 16 vCPUs (AMD EPYC).", "r²SCAN+rVV10 single point of a slab in our DFT code, 3 runs (50 to 122 atoms): 30 to 460 s each on 16 vCPUs (AMD EPYC, Intel Xeon)."]}